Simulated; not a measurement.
{"formula": "Ca3Y3Si4", "space_group": "Amm2", "property": "Bader charges", "method": {"name": "r²SCAN, with Bader's analysis of the density", "program": "our DFT code", "known_error": "In our tests on over 100 crystals, our DFT code's and VASP's mean charges of an element differed by 0.01 e in the median, and by about 0.3 e at most, in perchlorates, where our DFT code's match a calculation with all the electrons."}, "notes": ["Sites are numbered by element in the order of the structure's list, and are given only where an element's atoms differ by 0.05 e or more.", "A Bader charge is not an oxidation state: in a salt it's usually smaller, and in an alloy it also counts how the atoms share the space.", "Our own script averages the atoms' charges, and gives any maximum of the density on a bond between two like atoms of a non-metal or metalloid to those atoms.", "Electrons between the atoms, as in an electride, count as an atom's unless the density has a maximum there."], "structure": {"cell": {"a": 4.303, "b": 10.605, "c": 10.806}, "sites": [["Ca", "2a", 0, 0, 0], ["Ca", "4e", 0.5, 0.2469, 0.0729], ["Y", "2a", 0, 0, 0.6474], ["Y", "4d", 0, 0.1763, 0.3246], ["Si", "2b", 0.5, 0, 0.2192], ["Si", "2b", 0.5, 0, 0.4407], ["Si", "4e", 0.5, 0.1142, 0.8176]], "relaxed_in": "r²SCAN", "starting_structure": "a guess, made by putting other elements into a known structure and scaling its cell"}, "values": {"mean_charges_e": {"Ca": 1.25, "Y": 1.36, "Si": -1.83}, "charges_of_unlike_sites_e": {"Ca1": 1.3, "Ca2": 1.23}, "mean_basin_volumes_Å3": {"Ca": 15.2, "Y": 20.5, "Si": 33.2}, "electrons_outside_the_atoms_per_formula_unit": 0.51}, "ground_state": {"method": "r²SCAN", "program": "our DFT code", "energy_above_hull_meV_per_atom": 60, "magnetic_order": "none"}, "notes_on_the_results": {"notes": ["The density has maxima away from the nuclei, whose 0.51 electrons per formula unit belong to no atom.", "The basins leave out 3% of the cell, where the density is under 0.001 electrons per bohr³ or belongs to no atom."]}, "run_times": {"this_property": ["Our DFT code, r²SCAN single point with Bader charges (10 atoms, 350 k-points): 39 s on 4 vCPUs (AMD EPYC)."]}}